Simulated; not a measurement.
{"property": "nucleation of a metal on a surface: a small cluster, flat against heaped", "metal": "Sb", "atoms": 6, "substrate": "bare GaAs(110)", "series": ["Sb clusters on bare GaAs(110), by the number of atoms", "Clusters of 6 atoms on bare GaAs(110), by the metal", "Clusters of 6 Sb atoms, by the substrate"], "slab": "The slab was cut from the bulk crystal, with 5 atomic layers and a bare, relaxed back. The lowest 2 are held. Its cell has 60 atoms.", "method": "Plane-wave PAW DFT, with a dipole correction, a 2×2 k-mesh shifted off Γ and 0.03 eV of Gaussian smearing, from which the energies are extrapolated to none. r²SCAN+rVV10 (cutoff 450 eV) chose the structures. PBEsol (420 eV) and rev-vdW-DF2 (420 eV) relaxed those again wherever they give a value, with no wider search. All are on r²SCAN+rVV10's lattice. HSE06+D3(BJ) (420 eV) gives single points on r²SCAN+rVV10's structures. In the DFT code each final energy had a search for lower electronic states with collinear spins, which doesn't try every magnetic order. There is no spin–orbit, zero-point or thermal term, and no vibrations were calculated. The free atom is in each method's lowest state, which needn't be the real atom's.", "search": "The learned potentials PET-MAD-S v1.6.0 and PET-OMat-S v1.0.0 (with D3) and a third one relaxed 590 random, grown and altered starts, and any that split or came within 4.3 Å of its periodic image was dropped. r²SCAN+rVV10 at 450 eV on a 1×1 k-mesh shifted off Γ began to relax 22 of their low structures, and went on with 4, of which 3 had the full settings. A potential also chose some of the relaxations' steps, but every structure here ends on DFT's own forces (at most 0.06 eV/Å, or 0.08 in the other relaxed methods).", "definitions": "A cluster is heaped if an atom sits on top of others, or stands over 1.2 Å above one and clearly further from the slab, so an upright one counts. Any other is called flat, and can be tilted, puckered or even three-dimensional. Either may be a saddle. One under which a bond of the slab has parted counts apart, as reacted. Reactions, alloying and defects weren't searched for. But for their difference, the energies are of the lower of flat and heaped, and a positive binding is a gain.", "known_errors": "This method missed our own marks against measurements. In r²SCAN+rVV10, dimers' binding on metals had a median error of 47% (0.09 eV; always guessing the measured median gives 34%), too strong in 6 of 14, with the right sign in 10 of 11 changes over 0.1 eV. Lone atoms' binding, nearly all on metals, had a median error of 26% (0.53 eV; always guessing the measured median gives 15%), too strong in 21 of 26, with the right sign in 48 of 62 changes over 0.1 eV. Whether the flat cluster of six is the lower gave the observed wetting in 50 of 59 pairs, and wrongly said 'wets' in 9 and 'does not wet' in 0, while guessing that metals alone are wetted gets 50. No nitride, silica or passivated face was among these. A search of twice the effort from another seed, on 25 random pairs of this sort, ended over 0.1 eV lower for 8 of 129 structures and as much higher for 1 (by at most 1.2 eV, or 11% of that one's binding against free atoms). It found 6 forms that the first hadn't, and missed 3. With a denser mesh (and a metal one layer thicker) or a wider sheet, the binding per atom of 12 clusters of four against free atoms moved by at most 0.09 eV (2%). Heaped less flat moved by at most 0.11 eV (10% of its mean size), but for one case whose new search missed the lowest heap, by 2.0 eV.", "energies_eV": {"heaped less flat, for the whole cluster (positive if flat is lower)": {"r²SCAN+rVV10": -0.5, "PBEsol": -0.45, "rev-vdW-DF2": -0.41, "HSE06+D3(BJ)": -0.5}, "binding per atom, against lone adatoms": {"r²SCAN+rVV10": 0.96, "PBEsol": 0.89, "rev-vdW-DF2": 0.85, "HSE06+D3(BJ)": 1.02}, "binding of the last atom, against a lone adatom": {"r²SCAN+rVV10": 1.54, "PBEsol": 1.42, "rev-vdW-DF2": 1.34}, "binding per atom, against free atoms": {"r²SCAN+rVV10": 2.87, "PBEsol": 3.12, "rev-vdW-DF2": 2.95, "HSE06+D3(BJ)": 3.1}, "binding against two clusters, of 4 and 2 atoms": {"r²SCAN+rVV10": 1.29, "PBEsol": 1.08, "rev-vdW-DF2": 1.05, "HSE06+D3(BJ)": 1.36}, "binding against two clusters, of 3 and 3 atoms": {"r²SCAN+rVV10": 2.01, "PBEsol": 2.03, "rev-vdW-DF2": 2.0}}, "agreement_on_the_sign": {"heaped less flat, for the whole cluster (positive if flat is lower)": "all 4 methods agree", "binding per atom, against lone adatoms": "all 4 methods agree"}, "structures_in_r²SCAN+rVV10": {"surface_cell_ang": [[11.98, 0.0], [0.0, 11.3]], "flat": {"shape": "planar", "raised_atoms": 0, "distances_between_neighbours_ang": [2.83, 2.86, 2.9, 2.9, 2.94], "each_atom's_nearest_in_the_slab_ang": ["Ga 2.65", "As 2.73", "As 2.63", "As 2.72, Ga 2.83", "As 2.70, Ga 2.85", "Ga 2.62"], "heights_over_the_clean_slab's_highest_atom_but_H_ang": [2.24, 2.21, 2.1, 1.57, 1.6, 2.11], "largest_move_of_a_slab_atom_but_H_ang": 0.95, "bader_charge_e": 0.25, "atoms'_Hirshfeld_moments_muB": [0.0, 0.0, 0.0, 0.0, 0.0, 0.0], "moment_of_the_cell_muB": 0.0, "highest_filled_and_lowest_empty_level_on_the_mesh_from_the_vacuum_eV": [-5.21, -3.84], "binding_within_the_cluster_lifted_off_and_frozen_eV": 9.33, "binding_of_that_frozen_cluster_to_the_slab_eV": 7.36, "distance_to_its_periodic_image_ang": 5.6, "atoms_from_its_middle_ang": ["Sb 2.13 -0.45 0.27", "Sb 0.15 -2.58 0.24", "Sb 0.85 2.19 0.12", "Sb 3.39 3.49 -0.40", "Sb -4.53 -1.93 -0.37", "Sb -1.99 -0.72 0.14"], "nearest_slab_atoms_ang": ["Ga -1.81 0.41 -2.22", "As 0.34 1.59 -2.39", "Ga 2.36 0.21 -2.28", "As -3.81 -3.79 -2.19", "As 4.34 1.67 -2.18", "As 0.48 -4.01 -2.06", "Ga 2.61 5.63 -2.09", "Ga -5.29 0.21 -2.09"]}, "heaped": {"shape": "three-dimensional", "raised_atoms": 1, "distances_between_neighbours_ang": [2.85, 2.85, 2.87, 2.88, 2.9, 2.92, 3.64], "each_atom's_nearest_in_the_slab_ang": ["As 2.66", "As 2.62", "Ga 2.61", "Ga 2.64", "As 2.72, Ga 2.80", "Ga 3.83"], "heights_over_the_clean_slab's_highest_atom_but_H_ang": [2.14, 1.88, 1.96, 2.13, 1.55, 3.35], "largest_move_of_a_slab_atom_but_H_ang": 0.76, "bader_charge_e": 0.24, "atoms'_Hirshfeld_moments_muB": [0.0, 0.0, 0.0, 0.0, 0.0, 0.0], "moment_of_the_cell_muB": 0.0, "highest_filled_and_lowest_empty_level_on_the_mesh_from_the_vacuum_eV": [-5.32, -3.73], "binding_within_the_cluster_lifted_off_and_frozen_eV": 10.52, "binding_of_that_frozen_cluster_to_the_slab_eV": 6.67, "distance_to_its_periodic_image_ang": 5.4, "atoms_from_its_middle_ang": ["Sb 2.57 1.28 -0.03", "Sb -1.62 1.46 -0.29", "Sb 0.47 -2.60 -0.21", "Sb 0.54 3.30 -0.04", "Sb -2.28 -3.32 -0.62", "Sb 0.31 -0.12 1.18"], "nearest_slab_atoms_ang": ["Ga 0.65 -1.29 -2.45", "As -1.31 0.18 -2.56", "Ga 0.74 4.62 -2.31", "As 2.63 0.17 -2.44", "As -1.43 -5.23 -2.37", "Ga -3.24 -1.36 -2.38"]}}, "states_in_HSE06+D3(BJ)": {"flat": {"moment_of_the_cell_muB": 0.0, "highest_filled_and_lowest_empty_level_on_the_mesh_from_the_vacuum_eV": [-5.37, -3.63]}, "heaped": {"moment_of_the_cell_muB": 0.0, "highest_filled_and_lowest_empty_level_on_the_mesh_from_the_vacuum_eV": [-5.49, -3.55]}, "clean slab": {"band_edges_from_the_vacuum_on_a_2x2_mesh_through_Gamma_eV": [-5.33, -4.0]}, "D3's_part_of_heaped_less_flat_which_can_jump_with_coordination_eV": 0.06}, "lone_adatom": {"binding_against_the_free_atom_eV": {"r²SCAN+rVV10": 1.91, "PBEsol": 2.22, "rev-vdW-DF2": 2.1, "HSE06+D3(BJ)": 2.08}, "in_r²SCAN+rVV10": {"each_atom's_nearest_in_the_slab_ang": ["As 2.75, Ga 2.88, Ga 2.88"], "heights_over_the_clean_slab's_highest_atom_but_H_ang": [1.02], "largest_move_of_a_slab_atom_but_H_ang": 0.42, "bader_charge_e": 0.05, "atoms'_Hirshfeld_moments_muB": [0.6], "moment_of_the_cell_muB": 1.0, "highest_filled_and_lowest_empty_level_on_the_mesh_from_the_vacuum_eV": [-5.18, -4.4]}}, "free_atom's_unpaired_electrons": {"r²SCAN+rVV10": 3.0, "PBEsol": 3.0, "rev-vdW-DF2": 3.0, "HSE06+D3(BJ)": 3.0}, "clean_slab_in_r²SCAN+rVV10": {"band_edges_from_the_vacuum_on_a_2x2_mesh_through_Gamma_eV": [-5.17, -4.16]}, "other_runs": "Those of the lone adatom, the clean slab and the other references are in this pair's record of two atoms, and each smaller cluster's in its own.", "run_times": ["relaxations with a learned potential, and not DFT, 5 runs (66 atoms): 1 to 20 s each on one shared H100.", "search for a cluster's structures on the learned potential PET-MAD-S v1.6.0 (66 atoms): 371 s on 8 vCPUs (Intel Xeon).", "search for a cluster's structures on the learned potential PET-OMat-S v1.0.0 (66 atoms): 335 s on 8 vCPUs (AMD EPYC).", "r²SCAN+rVV10 points of a first look at a cluster, in the DFT code, 10 runs (66 atoms): 101 to 212 s each on 8 vCPUs (AMD EPYC, AMD EPYC 9755, Intel Xeon).", "r²SCAN+rVV10 points of a first look at a cluster (first steps chosen on PET-MAD-S v1.6.0, corrected to them), in the DFT code, 5 runs (66 atoms): 119 to 172 s each on 8 vCPUs (AMD EPYC, AMD EPYC 9755).", "r²SCAN+rVV10 points of a first look at a cluster (first steps chosen on PET-OMat-S v1.0.0, corrected to them), in the DFT code, 7 runs (66 atoms): 109 to 478 s each on 8 vCPUs (AMD EPYC, AMD EPYC 9755, Intel Xeon).", "r²SCAN+rVV10 points that relax a cluster, in the DFT code (66 atoms): 61 s on 8 vCPUs (Intel Xeon).", "r²SCAN+rVV10 points that relax a cluster (first steps chosen on PET-OMat-S v1.0.0, corrected to them), in the DFT code (66 atoms): 117 s on 8 vCPUs (Intel Xeon).", "r²SCAN+rVV10 points that relax a cluster, with the search for lower states, in the DFT code (66 atoms): 251 s on 16 vCPUs (AMD EPYC).", "r²SCAN+rVV10 points that relax a cluster, with the search for lower states (first steps chosen on PET-OMat-S v1.0.0, corrected to them), in the DFT code (66 atoms): 264 s on 16 vCPUs (Intel Xeon).", "r²SCAN+rVV10 points that relax a cluster, with the search for lower states (first steps chosen on PET-MAD-S v1.6.0, corrected to them), in the DFT code (66 atoms): 180 s on 16 vCPUs (AMD EPYC).", "PBEsol points that relax a cluster, with the search for lower states, in the DFT code (66 atoms): 73 s on 16 vCPUs (AMD EPYC).", "rev-vdW-DF2 points that relax a cluster, with the search for lower states, in the DFT code (66 atoms): 153 s on 16 vCPUs (Intel Xeon).", "HSE06+D3(BJ) single point of a cluster on its slab, with the search for lower states, in the DFT code, 2 runs (66 atoms): 676 to 736 s each on 32 vCPUs (AMD EPYC).", "r²SCAN+rVV10 single points of a cluster lifted off its slab, with the search for lower states, in the DFT code, 2 runs (6 atoms): 75 to 448 s each on 8 vCPUs (AMD EPYC, Intel Xeon).", "PBEsol points that relax a cluster, with the search for lower states (first steps chosen on PET-OMat-S v1.0.0, corrected to them), in the DFT code (66 atoms): 99 s on 16 vCPUs (AMD EPYC).", "rev-vdW-DF2 points that relax a cluster, with the search for lower states (first steps chosen on PET-OMat-S v1.0.0, corrected to them), in the DFT code (66 atoms): 93 s on 16 vCPUs (AMD EPYC)."]}